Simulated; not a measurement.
{"property": "segregation of a dopant, solute or vacancy to a planar fault", "host": "Rh", "host_structure": "fcc", "fault": "top of the slip by 1/6[1 1 -2] on (1 1 1)", "guest": "Ge on a site of Rh", "series": ["Guests on sites of Rh at the top of the slip by 1/6[1 1 -2] on (1 1 1) in fcc Rh"], "definition": "A segregation energy is that of the cell with the guest at a site, less that with it at the reference, 9.9 Å from the fault's middle. A negative one means that the fault binds the guest. The crystal has slipped by 0.56 of the vector, where its energy is highest, so a negative one lowers the barrier to slip.", "method": "r²SCAN, with plane waves and PAW, in a fixed periodic cell of 120 sites, in which the faults lie 22 Å apart and the guest 9.3 Å from its images. The learned potential PET-MAD, which knows no charge, relaxed 15 starts, with the guest or its neighbours pushed off each site. r²SCAN relaxed every atom, from each ideal site, keeping each start's symmetry, with each atomic plane's centre held sideways. The plane waves faded out smoothly about a cutoff of 450 eV, with Gaussian smearing of 0.2 eV, and energies are taken to zero width. It was relaxed on 4×4×1 k-points, and its energy is on 7×7×2. The DFT code's search for lower electronic states ran on each final structure, on the coarser mesh, and included magnetic ones. PBEsol and RPBE repeated the main sites as single points on r²SCAN's structures, at 360 and 360 eV. The structures were scaled by 0.995 for PBEsol and 1.014 for RPBE, which brings the pure host to that functional's own volume. There is no spin–orbit coupling, and no vibration or temperature. Neighbours are listed out to 3.28 Å, or to 1.22 times the nearest one's distance if that is more.", "known_errors": "These segregation energies haven't been checked against measurements. Wider or longer cells, or denser k-meshes, moved the energies of ten substitutional solutes in nonmagnetic elemental metals by 0.005 eV (5%) on average, and at most by 0.02. Larger cells weren't tried in compounds. A search with three times the starts and no symmetry changed one of 13 cases drawn at random, none of them an interstitial, by over 0.01 eV. That was Ni in TiN, by 0.06, which can leave its site in several directions. A metal's expansion is an estimate, corrected by the finer mesh's stress and a guessed stiffness, and can differ by 0.05 Å from its relaxed structure's.", "segregation_energy_on_the_site_nearest_the_fault's_middle_eV": {"r2SCAN": -0.146, "PBEsol": -0.169, "RPBE": -0.146}, "agreement": "The methods agree on the sign. They span 0.023, or 15% of their mean size.", "sites": [{"height_ang": -1.14, "segregation_energy_eV": {"r2SCAN": -0.146, "PBEsol": -0.169, "RPBE": -0.146}, "r2SCAN": {"without_the_guest": {"neighbours_ang": "2 Rh at 2.649, 3 Rh at 2.680, 6 Rh at 2.688, 1 Rh at 3.193", "bader_charge_e": -0.01}, "neighbours_ang": "1 Rh at 2.609, 1 Rh at 2.614, 4 Rh at 2.659, 2 Rh at 2.668, 1 Rh at 2.700, 2 Rh at 2.714, 1 Rh at 3.215", "move_off_the_site_ang": 0.01, "bader_charge_e": 0.45, "segregation_on_the_coarser_mesh_eV": -0.153}}, {"height_ang": -3.32, "segregation_energy_eV": {"r2SCAN": -0.064, "PBEsol": -0.057, "RPBE": -0.053}, "r2SCAN": {"without_the_guest": {"neighbours_ang": "3 Rh at 2.680, 9 Rh at 2.687", "bader_charge_e": 0.01}, "neighbours_ang": "1 Rh at 2.656, 1 Rh at 2.661, 2 Rh at 2.671, 1 Rh at 2.675, 4 Rh at 2.682, 2 Rh at 2.694, 1 Rh at 2.701", "move_off_the_site_ang": 0.02, "bader_charge_e": 0.48, "segregation_on_the_coarser_mesh_eV": -0.081}}, {"height_ang": -5.52, "segregation_energy_eV": {"r2SCAN": 0.025}, "r2SCAN": {"without_the_guest": {"neighbours_ang": "12 Rh at 2.687", "bader_charge_e": 0.0}, "neighbours_ang": "2 Rh at 2.675, 2 Rh at 2.679, 7 Rh at 2.685, 1 Rh at 2.690", "move_off_the_site_ang": 0.01, "bader_charge_e": 0.46, "segregation_on_the_coarser_mesh_eV": 0.02}}, {"height_ang": -7.71, "segregation_energy_eV": {"r2SCAN": 0.016}, "r2SCAN": {"without_the_guest": {"neighbours_ang": "12 Rh at 2.688", "bader_charge_e": 0.0}, "neighbours_ang": "6 Rh at 2.680, 5 Rh at 2.687, 1 Rh at 2.692", "move_off_the_site_ang": 0.0, "bader_charge_e": 0.46, "segregation_on_the_coarser_mesh_eV": 0.017}}, {"height_ang": -9.91, "role": "the reference", "stands_at_eV": 0.0, "r2SCAN": {"without_the_guest": {"neighbours_ang": "12 Rh at 2.688", "bader_charge_e": 0.0}, "neighbours_ang": "6 Rh at 2.679, 6 Rh at 2.688", "move_off_the_site_ang": 0.0, "bader_charge_e": 0.46}}], "change_in_the_fault's_energy_for_each_percent_of_those_sites_mJ_per_m2": {"about": "It's an estimate for dilute guests spread at random, with no segregation. One part sums the energies on the 6 atomic planes of Rh nearest the fault, and is uncertain by about 2.5, from the reference alone. The other is from the fault's own stress, as each per cent changes the lattice by +0.007%, taken as alike along all axes.", "r2SCAN": -9.5, "its_parts": {"from_the_sites": -9.5, "from_the_lattice": 0.0}}, "relaxation_volume_at_the_reference_from_the_cell's_pressure_r2SCAN_ang3": 0.3, "clean_fault_r2SCAN": {"energy_mJ_per_m2": 496, "expansion_along_the_normal_ang": 0.06, "volume_for_each_site_ang3": 13.77}, "perfect_crystal_r2SCAN": {"space_group": "Fm-3m (225)", "unstrained_cell_to_which_the_indices_refer": {"a_ang": 3.801, "b_ang": 3.801, "c_ang": 3.801, "alpha": 90.0, "beta": 90.0, "gamma": 90.0}, "bulk_modulus_at_fixed_shape_and_sites_GPa": 281}, "structures_r2SCAN": {"about": "The atoms are those nearest the guest, in Å from it, with z along the fault's normal.", "cell_ang": [[8.063, -4.655, 0.0], [0.0, 9.311, 0.0], [-0.591, 1.21, 22.007]], "at_a_height_of_-1.14_ang": ["Ge 0.000 0.000 0.000", "Rh -0.591 1.204 2.238", "Rh 0.747 -1.114 2.244", "Rh 2.657 -0.003 0.020", "Rh 1.325 2.304 0.018", "Rh -2.659 0.007 0.006", "Rh -1.325 -2.307 0.008", "Rh 1.331 -0.780 -2.175", "Rh -0.011 1.545 -2.178", "Rh -1.353 -0.779 -2.203", "Rh 1.337 -2.361 -0.016", "Rh -1.377 2.340 -0.019", "Rh -1.954 -1.127 2.290", "Rh 2.099 1.213 2.305", "Rh 2.681 1.549 -2.172", "Rh -0.007 -3.110 -2.185", "Rh -2.698 1.551 -2.185", "Rh -0.600 -3.459 2.287", "Rh -3.296 1.213 2.287", "Rh 3.439 -1.124 2.288", "Rh 0.745 3.541 2.286", "Rh -0.597 -0.343 4.450", "Rh 2.085 -3.444 2.281", "Rh -1.940 3.529 2.280", "Rh 1.338 0.772 -4.370", "Rh 4.023 -0.780 -2.174", "Rh -1.351 0.773 -4.375", "Rh -0.006 -1.555 -4.375", "Rh 4.016 -2.336 0.007", "Rh -0.015 4.648 0.005"], "at_the_reference": ["Ge 0.000 0.000 0.000", "Rh -1.340 -2.318 0.001", "Rh 1.341 -2.319 0.002", "Rh 1.340 2.321 0.000", "Rh 2.680 0.002 0.001", "Rh -2.680 0.002 0.000", "Rh -1.340 2.323 -0.001", "Rh 1.341 -0.771 -2.195", "Rh -1.341 -0.773 -2.196", "Rh -1.340 0.776 2.196", "Rh 0.000 -1.548 2.197", "Rh 0.000 1.552 -2.196", "Rh 1.343 0.777 2.197", "Rh 0.001 -3.103 -2.194", "Rh -2.688 -1.550 2.196", "Rh 2.688 -1.551 2.196", "Rh 2.689 1.553 -2.194", "Rh -2.688 1.554 -2.195", "Rh 0.000 3.106 2.195", "Rh 0.001 -4.653 0.000", "Rh -4.031 -2.326 0.000", "Rh -2.691 -3.101 -2.194", "Rh 4.033 -0.779 -2.192", "Rh 1.342 -3.882 2.194", "Rh 2.692 -3.101 -2.193", "Rh -4.031 2.330 0.000", "Rh 0.000 -1.548 -4.392", "Rh -4.033 0.782 2.193", "Rh 1.343 0.776 -4.392", "Rh 2.692 3.104 2.194"]}, "run_times": ["r²SCAN relaxation of the perfect crystal, in the DFT code (1 atoms): 13 s on 8 vCPUs (AMD EPYC).", "r²SCAN single points of the perfect crystal, in the DFT code (10 atoms): 175 s on 8 vCPUs (AMD EPYC).", "r²SCAN relaxations and single points along a slip, in the DFT code, 2 runs (10 atoms): 179 to 1,861 s each on 16 vCPUs (AMD EPYC).", "a search of a guest's sites and forms on the learned potential PET-MAD (120 atoms): 43 s on 16 vCPUs (AMD EPYC).", "r²SCAN runs of the wide cell without a guest, in the DFT code, 2 runs (120 atoms): 580 to 1,125 s each on 16 vCPUs (AMD EPYC, Intel Xeon).", "r²SCAN relaxation and single point of a guest at one site, in the DFT code, 5 runs (120 atoms): 4,838 to 5,979 s each on 16 vCPUs (Intel Xeon).", "PBEsol search for the perfect crystal's volume, in the DFT code (1 atoms): 7 s on 8 vCPUs (AMD EPYC).", "PBEsol single points on r²SCAN's structures, in the DFT code, 3 runs (120 atoms): 627 to 835 s each on 16 vCPUs (AMD EPYC).", "RPBE search for the perfect crystal's volume, in the DFT code (1 atoms): 8 s on 8 vCPUs (AMD EPYC).", "RPBE single points on r²SCAN's structures, in the DFT code, 3 runs (120 atoms): 938 to 2,146 s each on 16 vCPUs (Intel Xeon, Intel Xeon 6975P-C)."]}